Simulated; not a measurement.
{"title": "Ordered monolayers of R–PO(OH)₂ (R = butyl) on bare WC(0001), ending in W", "method": "Plane-wave PAW DFT in VASP 6.6.1, at 0 K with no vibrations. rev-vdW-DF2 relaxed the structures, and r²SCAN+rVV10, optB88-vdW and BEEF-vdW are single points on those. The three vdW-DFs use VASP's recommended PAW datasets at 500 eV, and r²SCAN+rVV10 harder ones at 600 eV. The single points have real-space projectors, a dipole correction and on a metal a finer mesh of k-points than the relaxations. Smearing is Gaussian, of 0.15 eV on a metal and otherwise 0.03, and energies are extrapolated to none. At each density, rigid molecules with extended chains were packed from random starts, the learned potential PET-MAD-S with D3 relaxed and varied the best of those, and DFT relaxed the lowest few. The free molecule is the lowest of up to four conformers, with its chain extended. A second search on the potential began from the lowest arrangements of the heads and their protons that it had found with ethyl tails.", "known_errors": "This kind of calculation missed our marks against measured monolayers, each of which was compared at its measured density, or else at the one with the lowest energy per molecule. For 33 layers the change of work function was off by 0.5 to 0.6 eV (69 to 87%, by the functional), mostly too negative, which is about as poor as guessing one value. Only 8 of those were measured from a clean face, and there rev-vdW-DF2 was off by 0.4 eV (56%). The tilts of 22 were off by 23° (109%), mostly too large. The thicknesses of 13 were off by 18%, and the densities of 18 by 19%, both mostly too small. The energies are unchecked. A second, harder search of 55 random layers found a packing over 0.1 eV lower for 3 of them, by up to 0.3 eV (16%). It moved their changes of work function, which depend strongly on the packing, by about 0.14 eV (12%) on average, and by up to 1.6 eV. Finer k-points moved 16 layers' energies by at most 0.02 eV (0.3% on average). The layer is a perfect crystal with at most three molecules in its cell, on a flat face. So small a cell can space the heads unevenly, which overstates a layer's crowding. A real layer has disordered chains, domains and pinholes, and may rebuild the face, as thiolates do on Cu, Ag and Au by binding adatoms. The search started from the stated form of the head, with acidic protons free to move, so another form may be lower. No barrier to forming the layer, or to its falling apart, was calculated. The energies leave out the entropy that a gas loses on binding, and any solvent, so they don't by themselves say which density forms. ", "face": {"name": "bare WC(0001), ending in W", "made": "The slab was cut from the bulk crystal, with 7 atomic layers, and W outermost on both sides. The lowest 3 are held at the bulk's places. It keeps the lattice constants of r²SCAN+rVV10, and was relaxed again in each layer's own cell."}, "molecule": {"formula": "C₄H₁₁O₃P", "smiles": "OP(=O)(O)CCCC", "R": "butyl"}, "equation": "R–PO(OH)₂ → RPO₃H* + ½ H₂", "notation": "* marks what is on the face, and a negative energy is downhill from the clean face and the gas. A tilt is from the face's normal, and the thickness runs from the clean face's highest atom to each molecule's highest, both other than H, and is averaged over the cell's molecules. The change of work function is that of the vacuum level over the face, against that under the slab.", "layers": [{"molecules_per_nm²": 4.55, "area_per_molecule_Å²": 22.0, "molecules_in_the_cell": 1, "k_points": "9×9", "energy_of_the_equation_per_molecule_eV": {"rev-vdW-DF2": -3.18, "r²SCAN+rVV10": -3.25, "optB88-vdW": -3.41, "BEEF-vdW": -2.58}, "energy_per_area_in_rev-vdW-DF2_eV_per_nm²": -14.5, "change_of_work_function_eV": {"rev-vdW-DF2": -2.92, "r²SCAN+rVV10": -3.08, "optB88-vdW": -2.89, "BEEF-vdW": -2.81}, "work_function_of_the_clean_slab_eV": {"rev-vdW-DF2": 5.12, "r²SCAN+rVV10": 5.15, "optB88-vdW": 5.07, "BEEF-vdW": 5.09}, "tilt_of_each_tail_degrees": [37], "thickness_Å": 7.4, "gauche_bonds_within_the_cell's_tails": 0, "each_molecule's_bonds_to_the_face_Å": ["O–W 2.20, O–W 2.22, O–W 2.31"], "packings_relaxed_with_the_potential": 201, "DFT's_other_packings_above_it_eV_per_molecule": [0.01, 0.09]}, {"molecules_per_nm²": 3.9, "area_per_molecule_Å²": 25.6, "molecules_in_the_cell": 2, "k_points": "4×8", "energy_of_the_equation_per_molecule_eV": {"rev-vdW-DF2": -3.0, "r²SCAN+rVV10": -3.06, "optB88-vdW": -3.22, "BEEF-vdW": -2.46}, "energy_per_area_in_rev-vdW-DF2_eV_per_nm²": -11.7, "change_of_work_function_eV": {"rev-vdW-DF2": -2.76, "r²SCAN+rVV10": -2.9, "optB88-vdW": -2.74, "BEEF-vdW": -2.64}, "work_function_of_the_clean_slab_eV": {"rev-vdW-DF2": 5.12, "r²SCAN+rVV10": 5.15, "optB88-vdW": 5.1, "BEEF-vdW": 5.11}, "tilt_of_each_tail_degrees": [51, 41], "thickness_Å": 7.0, "gauche_bonds_within_the_cell's_tails": 0, "each_molecule's_bonds_to_the_face_Å": ["O–W 2.19, O–W 2.19, O–W 2.36", "O–W 2.21, O–W 2.25, O–W 2.36"], "packings_relaxed_with_the_potential": 236, "DFT's_other_packings_above_it_eV_per_molecule": [0.02, 0.08, 0.12]}, {"molecules_per_nm²": 3.42, "area_per_molecule_Å²": 29.3, "molecules_in_the_cell": 1, "k_points": "7×8", "energy_of_the_equation_per_molecule_eV": {"rev-vdW-DF2": -2.86, "r²SCAN+rVV10": -2.9, "optB88-vdW": -3.06, "BEEF-vdW": -2.37}, "energy_per_area_in_rev-vdW-DF2_eV_per_nm²": -9.8, "change_of_work_function_eV": {"rev-vdW-DF2": -2.58, "r²SCAN+rVV10": -2.76, "optB88-vdW": -2.56, "BEEF-vdW": -2.48}, "work_function_of_the_clean_slab_eV": {"rev-vdW-DF2": 5.1, "r²SCAN+rVV10": 5.14, "optB88-vdW": 5.07, "BEEF-vdW": 5.09}, "tilt_of_each_tail_degrees": [52], "thickness_Å": 6.7, "gauche_bonds_within_the_cell's_tails": 0, "each_molecule's_bonds_to_the_face_Å": ["O–W 2.19, O–W 2.22, O–W 2.41"], "packings_relaxed_with_the_potential": 231, "DFT's_other_packings_above_it_eV_per_molecule": [0.03]}], "between_the_densities": {"molecules_per_nm²_with_the_lowest_energy_per_molecule": {"rev-vdW-DF2": 4.55, "r²SCAN+rVV10": 4.55, "optB88-vdW": 4.55, "BEEF-vdW": 4.55}, "one_density_is_within_0.05_eV_of_the_lowest_in_every_method": true, "energy_of_each_added_molecule_eV": {"from 3.42 to 3.90 per nm²": {"rev-vdW-DF2": -4.0, "r²SCAN+rVV10": -4.2, "optB88-vdW": -4.3, "BEEF-vdW": -3.1}, "from 3.90 to 4.55 per nm²": {"rev-vdW-DF2": -4.2, "r²SCAN+rVV10": -4.4, "optB88-vdW": -4.5, "BEEF-vdW": -3.3}}, "note": "An added molecule's energy is a small difference between two layers, which magnifies their errors several times."}, "structure_of_one_layer": {"molecules_per_nm²": 4.55, "cell_Å": [[-2.518, -4.361, 0.0], [2.518, -4.361, 0.0], [0.0, 0.0, 36.0]], "atoms_Å": ["W 0.00 -5.81 1.00 held", "C -0.84 -1.45 2.42 held", "W 0.00 -5.81 3.83 held", "C -0.84 -1.45 5.26", "W 0.00 -5.82 6.68", "C -0.84 -1.46 8.12", "W 0.00 -5.81 9.52", "W 0.00 -2.91 1.00 held", "C 1.68 -2.91 2.42 held", "W 0.00 -2.91 3.83 held", "C 1.68 -2.91 5.26", "W 0.00 -2.91 6.68", "C 1.68 -2.90 8.12", "W -0.01 -2.91 9.52", "W 0.00 0.00 1.00 held", "C -0.84 -4.36 2.42 held", "W 0.00 0.00 3.83 held", "C -0.84 -4.36 5.26", "W -0.00 0.00 6.68", "C -0.84 -4.36 8.12", "W 0.00 0.00 9.49", "O 0.01 -5.63 11.72", "P -0.71 -4.37 12.19", "O -0.20 -3.01 11.72", "O -2.32 -4.51 11.79", "C -0.77 -4.37 13.99", "C 0.60 -4.35 14.67", "C 0.48 -4.30 16.20", "C 1.83 -4.30 16.91", "H -2.66 -5.44 11.93", "H -1.34 -5.26 14.30", "H -1.37 -3.49 14.29", "H 1.18 -3.47 14.31", "H 1.17 -5.24 14.36", "H -0.12 -5.17 16.53", "H -0.10 -3.41 16.49", "H 1.70 -4.29 18.01", "H 2.42 -5.20 16.65", "H 2.43 -3.42 16.63"]}, "run_times": ["rev-vdW-DF2 relaxation of a molecule in VASP, with the learned potential PET-MAD-S choosing the steps, 4 runs (19 atoms): 325 to 1,616 s each on 32 vCPUs (AMD EPYC).", "single points of a molecule in VASP, in rev-vdW-DF2, optB88-vdW, BEEF-vdW (19 atoms): 177 s on 32 vCPUs (Intel Xeon).", "single points of a molecule in VASP, in r²SCAN+rVV10 (19 atoms): 283 s on 32 vCPUs (AMD EPYC).", "rev-vdW-DF2 relaxation of a molecule in VASP, with the learned potential PET-MAD-S choosing the steps (2 atoms): 160 s on 8 vCPUs (AMD EPYC).", "single points of a molecule in VASP, in rev-vdW-DF2, optB88-vdW, BEEF-vdW (2 atoms): 206 s on 8 vCPUs (AMD EPYC).", "single points of a molecule in VASP, in r²SCAN+rVV10 (2 atoms): 183 s on 8 vCPUs (AMD EPYC).", "search over packings with the learned potential PET-MAD-S and D3, 12 runs (33 to 46 atoms): 94 to 441 s each on 16 vCPUs (AMD EPYC, Intel Xeon).", "rev-vdW-DF2 relaxation in VASP, with the learned potential PET-MAD-S choosing the steps, 14 runs (21 to 49 atoms): 649 to 2,464 s each on 16 vCPUs (AMD EPYC, Intel Xeon).", "single points in VASP, in rev-vdW-DF2, optB88-vdW, BEEF-vdW, 6 runs (21 to 49 atoms): 1,986 to 3,816 s each on 16 vCPUs (AMD EPYC).", "single points in VASP, in r²SCAN+rVV10, 6 runs (21 to 85 atoms): 1,992 to 5,541 s each on 32 vCPUs (AMD EPYC, Intel Xeon).", "single points in VASP, in rev-vdW-DF2, with spin, 2 runs (39 to 46 atoms): 860 to 1,102 s each on 16 vCPUs (AMD EPYC).", "search over packings with the learned potential PET-MAD-S and D3, 6 runs (73 to 85 atoms): 376 to 585 s each on 32 vCPUs (AMD EPYC).", "rev-vdW-DF2 relaxation in VASP, with the learned potential PET-MAD-S choosing the steps, 4 runs (85 atoms): 1,373 to 2,379 s each on 32 vCPUs (AMD EPYC).", "single points in VASP, in rev-vdW-DF2, optB88-vdW, BEEF-vdW, 2 runs (85 atoms): 3,668 to 4,446 s each on 32 vCPUs (AMD EPYC, Intel Xeon).", "single points in VASP, in rev-vdW-DF2, with spin (85 atoms): 872 s on 32 vCPUs (AMD EPYC)."]}